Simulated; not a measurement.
{"material": "P-3m1 Sc₂C(0001) on P2₁/c As₂Se₃(010)", "family": "metals on semiconductors and insulators", "design": {"substrate": "As2Se3", "film": "Sc2C", "fit": 1}, "method": "One abrupt interface between two stoichiometric slabs in vacuum, at 0 K, with the film strained to the substrate. Indices are on the axes of each space group's standard setting. Each crystal was relaxed beforehand in r²SCAN+rVV10 in VASP. The learned potential PET-MAD ranked its faces and endings, and with D3 chose the arrangement, and but for magnetic metals and some other magnets set the film's thinning and inner displacements and each slab's far face, which DFT holds as they are. r²SCAN+rVV10 in our DFT code (PAW, 480 eV, dipole correction) relaxed up to 6 Å on each side of the interface, and the same atoms of each slab alone, for up to three pairs of endings. The values are those of the pair with the highest work of separation less the cost of its two cuts, which is the potential's less what the bare slabs gain in DFT. Band edges are those of the unstrained bulk crystals in HSE06, plus any spin–orbit shift from r²SCAN in VASP, lined up by the atoms' potentials in each slab's middle, and followed to the interface along any field there.", "check_against_measurements": {"summary": "The barriers were compared with published measurements on 249 pairs, whatever face was measured and with a pair's two barriers related by its measured gap, and were 0.45 eV off for electrons and 0.53 for holes (root mean square), with the largest misses on wide gaps. Their differences between two substrates under one metal beat predicting none, though for electrons only narrowly without the gaps of over 5 eV, but those between two metals on one substrate didn't: they were 0.44 eV off against 0.38, though 70% of those measured at 0.2 eV or more had the right sign. The works were compared with those of 62 pairs, mostly from liquid drops on ceramics or glass and then raised by 28% (the median by which the solid metals' calculated surface energies exceed their liquids' measured surface tensions), and were 0.76 J/m² too high on average, most of all on nitrides, SiC and diamond, and their differences were worse than predicting none (1.04 against 0.54 J/m²). The dipole is unchecked. Where two metals' barriers were calculated to differ by 0.65 eV or more, the measured difference was typically a third of that, so a ranking of metals is the calculation's, and may not hold in real contacts. The 25 electron barriers that were calculated at 0.6 eV or less, with 1.5 eV or more for holes, were 0.5 eV too low on average. About a fifth of the library was added after this comparison: most of its magnets, ordered alloys and semimetals, every crystal of over 24 atoms, and those with Pr, Nd or a noble gas. Eleven electron barriers with those metals, seven of them Cr's, were then 0.77 eV off, or 0.43 without Cr on BN, which was 2.2 eV too low. Three more were stopped unfinished.", "properties": {"electron barrier": {"bar": "missed, with an error in a change of substrate of 0.63 eV, against a bar of 0.40 and 1.31 for predicting no change", "least_change_taken_as_resolved": "0.65 eV"}, "hole barrier": {"bar": "missed, with an error in a change of substrate of 0.80 eV, against a bar of 0.40 and 1.71 for predicting no change", "least_change_taken_as_resolved": "0.8 eV"}}, "failed": {"a barrier's change between two metals on one substrate": "an error of 0.44 eV, against a bar of 0.40 and 0.38 for predicting no change", "work of separation": "an error in a change of 1.04 J/m², against a bar of 0.45 and 0.54 for predicting no change"}}, "known_limit": "Against measurements of liquid metals on crystals with a gap, this method's works of separation did worse than predicting no change. They are those of ideal, clean faces, and can be many times the measured ones, above all on diamond, SiC and nitrides.", "warnings": ["Nothing tests how far the two crystals would react in time, or whether this interface could be grown. Other faces, endings or oxygen contents can give very different values."], "caution": "Some of these results are doubtful; see the notes after them.", "substrate": {"formula": "As2Se3", "space_group": "P2_1/c", "lattice_lengths_A": [4.306, 9.982, 12.828], "face": "(010)", "cells_in_the_ending": 1, "outer_planes_before_relaxing": "Se₂, As₂Se at 1.0 Å, As₂Se at 2.2 Å, Se₂ at 3.0 Å", "on_the_relaxed_bare_face": "each element's outermost atom lies at a depth of 0.0 Å for Se and 0.8 Å for As", "hse06_gap_eV": 1.96, "r2scan_rvv10_gap_without_spin_orbit_coupling_eV": 1.47, "spin_orbit_coupling_included": true, "bare_ionisation_energy_eV": 5.66, "bare_electron_affinity_eV": 3.7}, "film": {"formula": "Sc2C", "space_group": "P-3m1", "lattice_lengths_A": [3.322, 3.322, 5.645], "face": "(0001)", "cells_in_the_ending": 1, "outer_planes_before_relaxing": "Sc, C at 1.2 Å, Sc at 2.5 Å", "on_the_relaxed_bare_face": "each element's outermost atom lies at a depth of 0.0 Å for Sc and 1.1 Å for C", "note": "The lattice lengths are the unstrained crystal's, and the bare levels the strained film's.", "bare_work_function_eV": 4.26}, "fit": "11 cells of Sc₂C(0001) on 2 of As₂Se₃(010), with [14-50] along [100], in 104.4 Å² and 199 atoms; the film is strained by +2.4% and −3.0% in the plane and +0.4% along its normal", "values": {"electron_barrier_eV": 0.94, "hole_barrier_eV": 1.03, "work_of_separation_J_per_m2": 2.95, "shortest_distance_across_A": 2.59, "interface_dipole_eV": -0.37}, "standard_errors": {}, "definitions": {"electron_barrier_eV": "The substrate's conduction edge less the Fermi level.", "hole_barrier_eV": "The Fermi level less the substrate's valence edge.", "work_of_separation_J_per_m2": "The energy to part the interface into two relaxed slabs, with the film still strained.", "shortest_distance_across_A": "The shortest distance between an atom of the substrate and one of the film.", "interface_dipole_eV": "How far joining raises the film's levels against the substrate's, from where a common vacuum level puts them."}, "search": ["the learned potential PET-MAD, with D3's dispersion, relaxed 32 placings, and has a work of separation of 2.98 J/m² for this one", "As₂Se₃ ends, before relaxing and in one cell of its face, in Se₂, As₂Se at 1.0 Å, As₂Se at 2.2 Å, Se₂ at 3.0 Å", "Sc₂C ends, before relaxing and in one cell of its face, in Sc, C at 1.2 Å, Sc at 2.5 Å"], "other_endings": [], "bonding": "shortest distance across 2.59 Å (Sc–Se, the film's atom first); contacts within 1.17 times their covalent radii and 0.7 Å of both atoms' shortest: Sc–Se 17.2 per nm² at 2.59–3.05 Å, Sc–As 9.6 per nm² at 2.63–3.14 Å", "structure": {"cell_A": [[8.613, 0.0, 0.0], [-0.109, 12.122, 0.0], [0.0, 0.0, 53.76]], "symbols": "Se Se As As Se Se As As Se Se Se Se As As Se Se As As Se Se Se Se As As Se Se As As Se Se Se Se As As Se Se As As Se Se Se Se As As Se Se As As Se Se Se Se As As Se Se As As Se Se Se Se As As Se Se As As Se Se Se Se As As Se Se As As Se Se Se Se As As Se Se As As Se Se Se Se As As Se Se As As Se Se Sc C Sc Sc C Sc Sc C Sc Sc C Sc Sc C Sc Sc C Sc Sc C Sc Sc C Sc Sc C Sc Sc C Sc Sc C Sc Sc C Sc Sc C Sc Sc C Sc Sc C Sc Sc C Sc Sc C Sc Sc C Sc Sc C Sc Sc C Sc Sc C Sc Sc C Sc Sc C Sc Sc C Sc Sc C Sc Sc C Sc Sc C Sc Sc C Sc Sc C Sc Sc C Sc Sc C Sc Sc C Sc Sc C Sc", "substrate_atoms": 100, "positions_from_the_learned_potential_A": [[2.31, 10.37, 7.45], [2.38, 4.96, 7.61], [3.85, 12.05, 8.3], [3.94, 3.3, 8.44], [0.33, 7.64, 8.5], [2.53, 1.57, 9.44], [1.75, 9.35, 9.54], [1.75, 6.02, 9.65], [0.17, 11.0, 10.36], [0.22, 4.33, 10.54], [4.12, 7.92, 12.44], [4.18, 1.18, 12.72], [2.62, 6.2, 13.28], [2.61, 2.86, 13.5], [1.81, 10.65, 13.55], [4.01, 4.59, 14.51], [0.4, 8.92, 14.55], [0.52, 0.13, 14.77], [1.97, 7.25, 15.34], [2.02, 1.86, 15.62], [2.17, 10.26, 17.43], [2.23, 4.88, 17.71], [3.68, 11.99, 18.27], [3.8, 3.2, 18.49], [0.18, 7.53, 18.54], [2.39, 1.47, 19.5], [1.59, 9.26, 19.55], [1.58, 5.93, 19.76], [0.02, 10.94, 20.33], [0.07, 4.2, 20.61], [4.12, 7.92, 22.42], [4.18, 1.18, 22.7], [2.62, 6.2, 23.27], [2.61, 2.86, 23.48], [1.81, 10.65, 23.53], [4.01, 4.59, 24.49], [0.4, 8.92, 24.54], [0.52, 0.13, 24.76], [1.97, 7.25, 25.32], [2.02, 1.86, 25.6], [1.85, 10.81, 27.68], [1.75, 4.85, 27.76], [2.94, 0.47, 28.98], [3.55, 3.61, 27.73], [8.39, 7.84, 28.73], [0.83, 1.79, 31.13], [1.61, 9.19, 29.5], [7.58, 7.66, 30.98], [7.5, 11.16, 31.04], [7.21, 4.34, 31.14], [6.62, 10.37, 7.45], [6.69, 4.96, 7.61], [8.16, 12.05, 8.3], [8.25, 3.3, 8.44], [4.64, 7.64, 8.5], [6.84, 1.57, 9.44], [6.05, 9.35, 9.54], [6.05, 6.02, 9.65], [4.48, 11.0, 10.36], [4.52, 4.33, 10.54], [8.43, 7.92, 12.44], [8.48, 1.18, 12.72], [6.92, 6.2, 13.28], [6.91, 2.86, 13.5], [6.11, 10.65, 13.55], [8.32, 4.59, 14.51], [4.71, 8.92, 14.55], [4.82, 0.13, 14.77], [6.28, 7.25, 15.34], [6.33, 1.86, 15.62], [6.48, 10.26, 17.43], [6.53, 4.88, 17.71], [7.99, 11.99, 18.27], [8.1, 3.2, 18.49], [4.49, 7.53, 18.54], [6.7, 1.47, 19.5], [5.9, 9.26, 19.55], [5.89, 5.93, 19.76], [4.33, 10.94, 20.33], [4.38, 4.2, 20.61], [8.43, 7.92, 22.42], [8.48, 1.18, 22.7], [6.92, 6.2, 23.27], [6.91, 2.86, 23.48], [6.11, 10.65, 23.53], [8.32, 4.59, 24.49], [4.71, 8.92, 24.54], [4.82, 0.13, 24.76], [6.28, 7.25, 25.32], [6.33, 1.86, 25.6], [5.24, 0.27, 28.34], [5.42, 5.16, 28.14], [6.03, 1.78, 30.08], [7.11, 3.67, 28.78], [3.48, 7.83, 28.8], [4.05, 2.96, 30.84], [5.89, 9.37, 30.85], [3.49, 7.03, 31.01], [3.36, 11.43, 31.12], [1.69, 5.44, 31.01], [2.29, 6.86, 46.31], [0.44, 7.23, 45.14], [0.98, 5.4, 43.86], [0.86, 7.17, 40.92], [7.63, 7.54, 39.68], [8.16, 5.71, 38.44], [8.09, 7.45, 35.49], [6.21, 7.84, 34.35], [6.72, 6.06, 32.99], [1.53, 3.56, 46.31], [8.3, 3.92, 45.14], [0.22, 2.09, 43.86], [0.1, 3.87, 40.92], [6.88, 4.24, 39.68], [7.41, 2.4, 38.44], [7.31, 4.19, 35.41], [5.44, 4.53, 34.18], [6.0, 2.73, 32.94], [0.78, 0.25, 46.31], [7.55, 0.62, 45.14], [7.97, 10.91, 43.86], [7.96, 0.56, 40.92], [6.12, 0.93, 39.68], [6.55, 11.22, 38.44], [6.53, 0.91, 35.48], [4.75, 1.21, 34.13], [5.24, 11.47, 33.0], [5.41, 7.97, 46.31], [3.56, 8.33, 45.14], [4.1, 6.5, 43.86], [3.98, 8.27, 40.92], [2.14, 8.65, 39.68], [2.67, 6.81, 38.44], [2.59, 8.55, 35.47], [0.75, 8.97, 34.29], [1.24, 7.15, 32.97], [4.65, 4.66, 46.31], [2.81, 5.03, 45.14], [3.34, 3.2, 43.86], [3.22, 4.97, 40.92], [1.39, 5.34, 39.68], [1.92, 3.51, 38.44], [1.82, 5.24, 35.38], [-0.04, 5.66, 34.2], [0.53, 3.77, 32.9], [3.9, 1.35, 46.31], [2.06, 1.72, 45.14], [2.48, 12.01, 43.86], [2.47, 1.66, 40.92], [0.63, 2.03, 39.68], [1.16, 0.2, 38.44], [1.1, 2.0, 35.43], [7.81, 2.36, 34.28], [8.36, 0.52, 33.09], [3.04, 10.17, 46.31], [1.2, 10.54, 45.14], [1.73, 8.71, 43.86], [1.61, 10.48, 40.92], [8.38, 10.85, 39.68], [0.3, 9.02, 38.44], [0.24, 10.79, 35.54], [6.95, 11.14, 34.45], [7.52, 9.36, 33.13], [8.53, 9.07, 46.31], [6.69, 9.43, 45.14], [7.22, 7.6, 43.86], [7.1, 9.38, 40.92], [5.26, 9.75, 39.68], [5.79, 7.91, 38.44], [5.67, 9.68, 35.55], [3.84, 10.07, 34.27], [4.43, 8.29, 33.09], [7.78, 5.76, 46.31], [5.93, 6.13, 45.14], [6.47, 4.3, 43.86], [6.35, 6.07, 40.92], [4.51, 6.44, 39.68], [5.04, 4.61, 38.44], [4.91, 6.33, 35.44], [3.08, 6.73, 34.22], [3.62, 4.88, 32.91], [7.02, 2.46, 46.31], [5.18, 2.82, 45.14], [5.71, 0.99, 43.86], [5.59, 2.76, 40.92], [3.76, 3.14, 39.68], [4.29, 1.3, 38.44], [4.19, 3.04, 35.37], [2.36, 3.41, 34.16], [2.87, 1.52, 32.84], [6.16, 11.27, 46.31], [4.32, 11.64, 45.14], [4.85, 9.81, 43.86], [4.73, 11.58, 40.92], [2.89, 11.95, 39.68], [3.42, 10.12, 38.44], [3.37, 11.92, 35.43], [1.59, 0.11, 34.27], [1.98, 10.42, 33.06]], "relaxed_positions_A": [[2.31, 10.37, 7.45], [2.38, 4.96, 7.61], [3.85, 12.05, 8.3], [3.94, 3.3, 8.44], [0.33, 7.64, 8.5], [2.53, 1.57, 9.44], [1.75, 9.35, 9.54], [1.75, 6.02, 9.65], [0.17, 11.0, 10.36], [0.22, 4.33, 10.54], [4.12, 7.92, 12.44], [4.18, 1.18, 12.72], [2.62, 6.2, 13.28], [2.61, 2.86, 13.5], [1.81, 10.65, 13.55], [4.01, 4.59, 14.51], [0.4, 8.92, 14.55], [0.52, 0.13, 14.77], [1.97, 7.25, 15.34], [2.02, 1.86, 15.62], [2.17, 10.26, 17.43], [2.23, 4.88, 17.71], [3.68, 11.99, 18.27], [3.8, 3.2, 18.49], [0.18, 7.53, 18.54], [2.39, 1.47, 19.5], [1.59, 9.26, 19.55], [1.58, 5.93, 19.76], [0.02, 10.94, 20.33], [0.07, 4.2, 20.61], [4.12, 7.92, 22.42], [4.18, 1.18, 22.7], [2.62, 6.2, 23.27], [2.61, 2.86, 23.48], [1.81, 10.65, 23.53], [4.01, 4.59, 24.49], [0.4, 8.92, 24.54], [0.52, 0.13, 24.76], [1.97, 7.25, 25.32], [2.02, 1.86, 25.6], [1.76, 10.78, 27.7], [1.85, 4.79, 27.76], [2.95, 0.42, 28.97], [3.66, 3.58, 27.88], [8.38, 7.72, 28.73], [0.86, 1.74, 31.12], [1.59, 9.11, 29.47], [7.55, 7.59, 30.94], [7.53, 11.12, 31.02], [7.21, 4.26, 31.15], [6.62, 10.37, 7.45], [6.69, 4.96, 7.61], [8.16, 12.05, 8.3], [8.25, 3.3, 8.44], [4.64, 7.64, 8.5], [6.84, 1.57, 9.44], [6.05, 9.35, 9.54], [6.05, 6.02, 9.65], [4.48, 11.0, 10.36], [4.52, 4.33, 10.54], [8.43, 7.92, 12.44], [8.48, 1.18, 12.72], [6.92, 6.2, 13.28], [6.91, 2.86, 13.5], [6.11, 10.65, 13.55], [8.32, 4.59, 14.51], [4.71, 8.92, 14.55], [4.82, 0.13, 14.77], [6.28, 7.25, 15.34], [6.33, 1.86, 15.62], [6.48, 10.26, 17.43], [6.53, 4.88, 17.71], [7.99, 11.99, 18.27], [8.1, 3.2, 18.49], [4.49, 7.53, 18.54], [6.7, 1.47, 19.5], [5.9, 9.26, 19.55], [5.89, 5.93, 19.76], [4.33, 10.94, 20.33], [4.38, 4.2, 20.61], [8.43, 7.92, 22.42], [8.48, 1.18, 22.7], [6.92, 6.2, 23.27], [6.91, 2.86, 23.48], [6.11, 10.65, 23.53], [8.32, 4.59, 24.49], [4.71, 8.92, 24.54], [4.82, 0.13, 24.76], [6.28, 7.25, 25.32], [6.33, 1.86, 25.6], [5.25, 0.2, 28.28], [5.57, 5.13, 28.09], [6.07, 1.75, 30.02], [7.24, 3.63, 28.79], [3.5, 7.8, 28.78], [4.06, 2.89, 30.8], [5.88, 9.33, 30.8], [3.5, 6.99, 30.99], [3.36, 11.39, 31.09], [1.73, 5.36, 30.99], [2.63, 6.73, 46.37], [0.79, 7.1, 45.19], [1.32, 5.27, 43.92], [1.2, 7.04, 40.98], [7.98, 7.41, 39.74], [8.51, 5.58, 38.5], [8.09, 7.4, 35.5], [6.23, 7.79, 34.31], [6.76, 5.99, 33.02], [1.88, 3.43, 46.37], [8.65, 3.79, 45.19], [0.57, 1.96, 43.92], [0.45, 3.74, 40.98], [7.22, 4.11, 39.74], [7.75, 2.27, 38.5], [7.32, 4.13, 35.44], [5.46, 4.48, 34.18], [6.0, 2.68, 32.97], [1.12, 0.12, 46.37], [7.89, 0.49, 45.19], [8.32, 10.78, 43.92], [8.31, 0.43, 40.98], [6.47, 0.8, 39.74], [6.89, 11.09, 38.5], [6.55, 0.84, 35.48], [4.75, 1.15, 34.15], [5.24, 11.4, 33.01], [5.75, 7.84, 46.37], [3.91, 8.2, 45.19], [4.44, 6.37, 43.92], [4.32, 8.14, 40.98], [2.49, 8.52, 39.74], [3.02, 6.68, 38.5], [2.58, 8.51, 35.49], [0.76, 8.9, 34.25], [1.26, 7.07, 32.99], [5.0, 4.53, 46.37], [3.16, 4.9, 45.19], [3.69, 3.07, 43.92], [3.57, 4.84, 40.98], [1.73, 5.21, 39.74], [2.26, 3.38, 38.5], [1.83, 5.19, 35.42], [-0.02, 5.6, 34.22], [0.54, 3.71, 32.92], [4.25, 1.22, 46.37], [2.4, 1.59, 45.19], [2.83, 11.88, 43.92], [2.82, 1.53, 40.98], [0.98, 1.9, 39.74], [1.51, 0.07, 38.5], [1.09, 1.93, 35.45], [7.82, 2.29, 34.26], [8.38, 0.46, 33.1], [3.38, 10.04, 46.37], [1.54, 10.41, 45.19], [2.07, 8.58, 43.92], [1.95, 10.35, 40.98], [8.73, 10.72, 39.74], [0.65, 8.89, 38.5], [0.23, 10.74, 35.55], [6.97, 11.09, 34.41], [7.52, 9.3, 33.12], [8.87, 8.94, 46.37], [7.03, 9.3, 45.19], [7.57, 7.47, 43.92], [7.44, 9.25, 40.98], [5.61, 9.62, 39.74], [6.14, 7.78, 38.5], [5.69, 9.63, 35.56], [3.85, 10.01, 34.25], [4.45, 8.23, 33.11], [8.12, 5.63, 46.37], [6.28, 6.0, 45.19], [6.81, 4.17, 43.92], [6.69, 5.94, 40.98], [4.85, 6.31, 39.74], [5.38, 4.48, 38.5], [4.93, 6.29, 35.46], [3.11, 6.68, 34.22], [3.63, 4.82, 32.94], [7.37, 2.33, 46.37], [5.52, 2.69, 45.19], [6.06, 0.86, 43.92], [5.94, 2.63, 40.98], [4.1, 3.01, 39.74], [4.63, 1.17, 38.5], [4.19, 2.99, 35.4], [2.38, 3.36, 34.17], [2.88, 1.46, 32.87], [6.51, 11.14, 46.37], [4.66, 11.51, 45.19], [5.2, 9.68, 43.92], [5.08, 11.45, 40.98], [3.24, 11.82, 39.74], [3.77, 9.99, 38.5], [3.36, 11.85, 35.45], [1.6, 0.04, 34.27], [1.99, 10.36, 33.07]], "largest_force_eV_per_A": 0.037}, "notes_on_the_results": {"warnings": ["The joined cell has rearranged, moving an atom of As in As₂Se₃ by 3.3 Å and an atom of Sc in Sc₂C by 1.8 Å, and another search could end elsewhere.", "The crystals have begun to react or mix, and the values include that. These atoms have lost at least half of their shortest bonds to their own crystal, and are bonded to the other: 4 Se of As₂Se₃ (from As to Sc) and 2 As of As₂Se₃ (from Se to Sc).", "Alone, the slab of Sc₂C has rearranged, moving an atom of Sc by 1.6 Å, much as in the joined cell. Its bare levels are that slab's, and the work is measured against it."]}, "run_times": ["structure search with the learned potential PET-MAD and D3 (199 atoms): 465 s on 16 vCPUs (AMD EPYC).", "r²SCAN+rVV10 potentials and edges of a bulk crystal in our DFT code (20 atoms): 7 s on 16 vCPUs (AMD EPYC).", "HSE06 band edges of a bulk crystal in our DFT code (20 atoms): 35 s on 16 vCPUs (AMD EPYC).", "r²SCAN+rVV10 relaxation of a slab in our DFT code, 2 runs (100 to 199 atoms): 115 to 2,991 s each on 16 vCPUs (AMD EPYC).", "r²SCAN+rVV10 single point of a slab in our DFT code (199 atoms): 607 s on 60 vCPUs (AMD EPYC).", "r²SCAN+rVV10 single point of a slab in our DFT code (100 atoms): 181 s on 16 vCPUs (AMD EPYC).", "r²SCAN+rVV10 relaxation of a slab in our DFT code (99 atoms): 373 s on 16 vCPUs (AMD EPYC).", "r²SCAN+rVV10 single point of a slab in our DFT code (99 atoms): 347 s on 16 vCPUs (AMD EPYC)."]}